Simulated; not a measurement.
{"formula": "Ra3Pb(SO4)4", "space_group": "Pm", "property": "orbital make-up of the electronic states", "method": {"name": "r²SCAN, with Löwdin's projections of the states", "program": "our DFT code", "known_error": "In our tests on 61 crystals, our DFT code and VASP agreed within 0.05 eV on a centre and 1 point on a share nine times in ten, but another choice of orbitals often changes a share by 10 to 60% of itself, and typically moves a centre by 0.1 eV, or by 0.3 for an early metal's d and 0.7 for a metal's p."}, "notes": ["Our DFT code projects the states on free atoms' orbitals, made orthogonal by Löwdin's method, and our own script averages over energy, so counts and shares are approximate.", "A shell's centre is the mean energy of the middle 80% of its filled states, over all its element's atoms, and its marks are the means around their 10% and 90% points. Its count includes its share of the bonds, so a formally empty shell has one too.", "What a shell has below the lowest energy that is counted, as in the 2s bands of N, O and F, is left out, so its count can be short.", "Energies are from the valence-band top, and states are counted down to −12 eV, or −17 for Pb 6s. A shell may have gaps between its marks, so its centre is a mean and needn't be a level. Weight in a distant band can pull a mark far out, and the centre too.", "The shares of the highest filled and the lowest empty state are means over any states that are degenerate with them. Those within 0.3 eV can differ, since a flatter band nearby can outweigh that state.", "The rest of the states lies in shells that aren't named, such as most elements' outer s, or in no orbital, as between the atoms. Most metals' empty p shells aren't projected on, so their neighbours' counts and shares take in part of that weight.", "The empty d shell of Ra is projected on for the shares, and not for the counts.", "The d shell of Ra is wide enough to take in part of the neighbours' states, so its weight in the filled states can be too high.", "These states are calculated without spin–orbit coupling, which would split Pb 6p.", "The remaining notes are on the crystal's structure and ground state.", "Nearly all the compounds of Ra from which the hull is built are copies of like elements' compounds, so a missing competing phase is likelier than usual.", "The gap in r²SCAN is typically 20 to 30% too narrow, by our tests.", "With spin–orbit coupling a gap in r²SCAN is usually too narrow, so it needn't be nearer the real one than the gap without."], "values": {"filled_shells": {"Pb 6s": {"electrons_per_atom": 2.0, "centre_eV": -5.02, "lower_mark_eV": -7.4, "upper_mark_eV": -1.3}, "Pb 6p": {"electrons_per_atom": 0.7, "centre_eV": -3.79, "lower_mark_eV": -7.9, "upper_mark_eV": -1.4}, "S 3p": {"electrons_per_atom": 1.2, "centre_eV": -5.69, "lower_mark_eV": -6.4, "upper_mark_eV": -4.2}, "O 2p": {"electrons_per_atom": 5.0, "centre_eV": -2.5, "lower_mark_eV": -6.5, "upper_mark_eV": -0.2}}, "shares_within_0.3_eV_of_the_valence_band_top_percent": {"O 2p": 97, "Ra 6d": 1, "Pb 6s": 1, "the rest": 1}, "shares_within_0.3_eV_of_the_conduction_band_bottom_percent": {"Pb 6p": 77, "O 2p": 7, "Ra 6d": 3, "S 3p": 2, "the rest": 12}, "shares_of_the_highest_filled_state_percent": {"O 2p": 95, "Pb 6s": 3, "Ra 6d": 1, "the rest": 2}, "shares_of_the_lowest_empty_state_percent": {"Pb 6p": 82, "O 2p": 7, "S 3p": 2, "Ra 6d": 1, "the rest": 9}}, "structure": {"cell": {"a": 7.233, "b": 5.52, "c": 8.965, "beta": 90.36}, "sites": [["Ra", "1a", 0, 0, 0], ["Ra", "1a", 0.1749, 0, 0.4965], ["Ra", "1b", 0.4996, 0.5, 0.8615], ["Pb", "1b", 0.6806, 0.5, 0.3634], ["S", "1a", 0.5234, 0, 0.1205], ["S", "1a", 0.6531, 0, 0.5973], ["S", "1b", 0.028, 0.5, 0.742], ["S", "1b", 0.144, 0.5, 0.2431], ["O", "1a", 0.4096, 0, 0.2539], ["O", "1a", 0.4088, 0, 0.9823], ["O", "1a", 0.7471, 0, 0.7431], ["O", "1a", 0.7828, 0, 0.4706], ["O", "1b", 0.2188, 0.5, 0.0907], ["O", "1b", 0.292, 0.5, 0.3579], ["O", "1b", 0.8883, 0.5, 0.8619], ["O", "1b", 0.9443, 0.5, 0.5922], ["O", "2c", 0.023, 0.2839, 0.2639], ["O", "2c", 0.1484, 0.2827, 0.7607], ["O", "2c", 0.5332, 0.2202, 0.5843], ["O", "2c", 0.6448, 0.2197, 0.1177]], "relaxed_in": "r²SCAN", "starting_structure": "a guess, made by putting other elements into another crystal's structure, with its cell estimated from like compounds, by learned potentials and a fit to DFT's volumes"}, "ground_state": {"method": "r²SCAN", "program": "our DFT code", "energy_above_hull_meV_per_atom": 7, "magnetic_order": "none"}, "run_times": {"this_property": ["Our DFT code, r²SCAN single point with density of states, 2 runs (24 atoms, 60 k-points, 560-point k-mesh for the density of states): 3.0 to 4.1 min each on 16 vCPUs (Intel Xeon).", "Of these, the runs added for the analysis of the shells (methods run: r²SCAN) used 66 vCPU-minutes.", "Of these, the runs added for the analysis of the band edges (methods run: r²SCAN) used 48 vCPU-minutes.", "A calculation may also rest on runs that weren't added for it."]}}